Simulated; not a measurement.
{"formula": "KYTiO4", "space_group": "Pbcm", "property": "effective masses", "method": {"name": "r²SCAN without spin–orbit coupling or phonons, as the bare bands' conductivity masses, averaged over each edge's carriers at 300 K", "program": "The DFT code and BoltzTraP2 26.3.1", "known_error": "In our tests against HSE06 with spin–orbit coupling, r²SCAN's mean masses were 8% off for the electrons of 12 semiconductors and 13% off for the holes of nine, which were mostly too light."}, "notes": ["A carrier's mass is the harmonic mean over directions.", "The distance to the next band is the least at one k-point, among the states within 0.1 eV of the edge.", "Values are capped at 50 mₑ. A heavier mass is only rough, and the interpolation's noise can make it far too light.", "Coordinates of k are in the reciprocal axes of the conventional cell.", "The remaining notes are on the crystal's structure and ground state.", "The gap in r²SCAN is typically 20 to 30% too narrow, by our tests."], "values": {"electron_mass_mₑ": 0.92, "electron_masses_by_direction_mₑ": {"along c": 0.6, "along b": 0.62, "along a": "over 50"}, "electron_density_of_states_mass_mₑ": 2.1, "effective_density_of_conduction_states_at_300_K_per_cm3": 7.5e+19, "conduction_bottom_at": "zone-boundary point k = (0.5, 0, 0)", "distance_to_the_next_conduction_band_eV": 0.01, "hole_mass_mₑ": 2.9, "hole_masses_by_direction_mₑ": {"along c": 1.3, "along b": 4.2, "along a": "over 50"}, "hole_density_of_states_mass_mₑ": 4.1, "effective_density_of_valence_states_at_300_K_per_cm3": 2.1e+20, "valence_top_at": "Γ", "distance_to_the_next_valence_band_eV": 0.0}, "structure": {"cell": {"a": 12.873, "b": 5.46, "c": 5.357}, "sites": [["K", "4d", 0.0951, 0.0223, 0.25], ["Y", "4d", 0.3985, 0.0269, 0.25], ["Ti", "4d", 0.2549, 0.5075, 0.25], ["O", "4c", 0.272, 0.25, 0], ["O", "4c", 0.6995, 0.25, 0], ["O", "4d", 0.1198, 0.5345, 0.25], ["O", "4d", 0.4389, 0.4278, 0.25]], "relaxed_in": "r²SCAN", "starting_structure": "a guess, made by putting other elements into another crystal's structure, and relaxing or resizing it with learned potentials"}, "ground_state": {"method": "r²SCAN", "program": "dft", "energy_above_hull_meV_per_atom": 0, "magnetic_order": "none"}, "notes_on_the_results": {"notes": ["Electrons, whose edge lies at the zone-boundary point k = (0.5, 0, 0): 0.60 mₑ along c, 0.62 along b and 10000 along a, with a harmonic mean of 0.92. Their density-of-states mass, with all bands and valleys, is 2.08 mₑ. At the edge's own wavevector, the next band lies 0.02 eV higher. Among the states within 0.1 eV of the edge, that vertical distance falls to about 0.01 eV.", "The valence band comes within 0.02 eV of its top at the zone-boundary point k = (0.5, 0, 0) too.", "Holes, whose edge lies at Γ: 1.27 mₑ along c, 4.24 along b and 170 along a, with a harmonic mean of 2.91. Their band comes within 0.02 eV of that edge at the zone-boundary point k = (0.5, 0, 0), where the gap counts as direct. Their density-of-states mass, with all bands and valleys, is 4.11 mₑ. At the edge's own wavevector, the next band lies 0.12 eV lower. Among the states within 0.1 eV of the edge, that vertical distance falls to zero."]}, "run_times": {"this_property": ["r²SCAN single point with band energies, 6 runs (28 atoms, 36 k-points): from 15 s (bands at 40 k-points) to 62 s (bands at 320 k-points) on 16 vCPUs (Intel Xeon), summing to 3.3 min.", "r²SCAN single point with band energies (28 atoms, 36 k-points, bands at 1 k-point): 19 s on 4 vCPUs (Intel Xeon).", "BoltzTraP2, band interpolation and Boltzmann transport (28 atoms, 10 bands, 556 irreducible k-points): 17 s on 4 vCPUs (Intel Xeon).", "Together these used 56 vCPU-minutes."]}}